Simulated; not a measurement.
{"material": "I-42d SiO₂(101) on I4₁/amd YPO₄(110)", "family": "junctions of semiconductors and insulators", "design": {"substrate": "YPO4", "film": "SiO2 I-42d", "fit": 1}, "method": "One abrupt interface between two stoichiometric slabs in vacuum, at 0 K, with the film strained to the substrate. Indices are on the axes of each space group's standard setting. Each crystal was relaxed beforehand in r²SCAN+rVV10 in VASP. The learned potential PET-MAD ranked its faces and endings, and with D3 chose the arrangement, and but for magnetic metals and some other magnets set the film's thinning and inner displacements and each slab's far face, which DFT holds as they are. r²SCAN+rVV10 in our DFT code (PAW, 480 eV, dipole correction) relaxed up to 6 Å on each side of the interface, and the same atoms of each slab alone, for up to three pairs of endings. The values are those of the pair with the highest work of separation less the cost of its two cuts, which is the potential's less what the bare slabs gain in DFT. That pair's bare film is then compared, by its shape, with a table, made once beforehand, of the substrates that this library's calculations relaxed for the same cut of its face. Here the most like of them lies clearly above the lowest in a cell that tiles this one, of those with no more paired anions. So the film is also started from that lowest slab, strained to fit, and relaxed and run in the same way as the search's. It ends 1.17 J/m² lower, so the work of separation, the film's bare levels and the dipole are that film's. The field that carries the film's band edges to the interface in the joined cell is still fitted with the search's own film. Band edges are those of the unstrained bulk crystals in HSE06, plus any spin–orbit shift, lined up by the atoms' potentials in each slab's middle, and followed to the interface along any field there. The spin–orbit shifts of YPO₄ are from r²SCAN in VASP.", "check_against_measurements": {"summary": "The valence offsets were compared with published measurements on 103 pairs, whatever face was measured, and the conduction offsets on 40, many of them derived from measured gaps. They were 0.91 and 0.93 eV off (root mean square). Half of the valence offsets were within 0.38 eV, but 19 missed by over 1 eV, and the worst by 3.9 eV. Sorted afterwards, those with a face that is said to be made neutral by a partly filled plane, or with a warning of a field, did no better than predicting no change, and those with a gap of over 6 eV were about 1.2 eV off. The work and the dipole are unchecked. About a fifth of the library was added after this comparison: most of its magnets, ordered alloys and semimetals, every crystal of over 24 atoms, and those with Pr, Nd or a noble gas.", "properties": {"valence offset": {"bar": "missed, with a mean error in a change of 0.92 eV, against a bar of 0.35 and 1.76 for predicting no change", "least_change_taken_as_resolved": "0.95 eV"}, "conduction offset": {"bar": "missed, with a mean error in a change of 0.70 eV, against a bar of 0.35 and 1.42 for predicting no change", "least_change_taken_as_resolved": "0.95 eV"}}}, "known_limit": "Our DFT code often warns that a k-mesh, which is shifted off Γ, lacks the crystal's symmetry. For 107 bulk crystals with that warning, the HSE06 gaps were within 0.1 eV of VASP's. Its effect on the slabs is untested.", "warnings": ["Nothing tests how far the two crystals would react in time, or whether this interface could be grown. Other faces, endings or oxygen contents can give very different values."], "caution": "Some of these results are doubtful; see the notes after them.", "substrate": {"formula": "YPO4", "space_group": "I4_1/amd", "lattice_lengths_A": [6.861, 6.861, 6.022], "face": "(110)", "cells_in_the_ending": 1, "outer_planes_before_relaxing": "O₂, YP at 0.9 Å, O₂ at 1.7 Å, O₂ at 2.4 Å", "on_the_relaxed_bare_face": "each element's outermost atom lies at a depth of 0.0 Å for O, 0.8 Å for P and 1.0 Å for Y", "hse06_gap_eV": 7.87, "r2scan_rvv10_gap_without_spin_orbit_coupling_eV": 6.61, "spin_orbit_coupling_included": true, "bare_ionisation_energy_eV": 8.97, "bare_electron_affinity_eV": 1.1}, "film": {"formula": "SiO2", "space_group": "I-42d", "lattice_lengths_A": [4.886, 4.886, 7.298], "face": "(101)", "cells_in_the_ending": 2, "outer_planes_before_relaxing": "O, Si₂O₂ at 1.6 Å, O₂ at 2.0 Å, Si₂O₂ at 2.5 Å", "on_the_relaxed_bare_face": "each element's outermost atom lies at a depth of 0.0 Å for O and 1.2 Å for Si", "note": "The lattice lengths are the unstrained crystal's, and the bare levels the strained film's.", "hse06_gap_eV": 7.83, "r2scan_rvv10_gap_without_spin_orbit_coupling_eV": 6.53, "spin_orbit_coupling_included": false, "bare_ionisation_energy_eV": 10.01, "bare_electron_affinity_eV": 2.18}, "fit": "4 cells of SiO₂(101) on 3 of YPO₄(110), with [010] along [1-10], in 87.6 Å² and 264 atoms; the film is strained by +2.9% and −0.7% in the plane and −0.9% along its normal", "values": {"valence_offset_eV": -0.47, "conduction_offset_eV": -0.51, "work_of_separation_J_per_m2": 0.81, "shortest_distance_across_A": 1.69, "interface_dipole_eV": 0.56, "alignment": "staggered (type II), with the lower conduction edge in SiO₂ and the higher valence edge in YPO₄"}, "standard_errors": {}, "definitions": {"valence_offset_eV": "The film's valence edge less the substrate's.", "conduction_offset_eV": "The film's conduction edge less the substrate's.", "work_of_separation_J_per_m2": "The energy to part the interface into two relaxed slabs, with the film still strained.", "shortest_distance_across_A": "The shortest distance between an atom of the substrate and one of the film.", "interface_dipole_eV": "How far joining raises the film's levels against the substrate's, from where a common vacuum level puts them."}, "search": ["the learned potential PET-MAD, with D3's dispersion, relaxed 32 placings of 2 pairs of endings, and has a work of separation of 1.92 J/m² for this one, against its own bare slabs", "YPO₄ ends, before relaxing and in one cell of its face, in O₂, YP at 0.9 Å, O₂ at 1.7 Å, O₂ at 2.4 Å", "SiO₂(101) is made neutral by a partly filled outer plane, and ends, before relaxing and in 2 cells of its face, in O, Si₂O₂ at 1.6 Å, O₂ at 2.0 Å, Si₂O₂ at 2.5 Å"], "other_endings": ["with SiO₂ ending in O, O at 0.4 Å, Si₂O at 0.9 Å, O₂ at 2.5 Å, the search's own cells rank 0.12 J/m² behind in the same DFT, and that pair was taken no further"], "bonding": "shortest distance across 1.69 Å (Si–O, the film's atom first); contacts within 1.17 times their covalent radii and 0.7 Å of both atoms' shortest: Si–O 2.3 per nm² at 1.69 Å, O–Y 3.4 per nm² at 2.16–2.80 Å", "structure": {"cell_A": [[-8.244, 5.117, 0.0], [-0.641, -10.233, 0.0], [0.0, 0.0, 53.76]], "symbols": "O O Y P O O O O Y P O O O O Y P O O O O Y P O O O O Y P O O O O Y P O O O O Y P O O O O Y P O O O O Y P O O O O Y P O O O O Y P O O O O Y P O O O O Y P O O O O Y P O O O O Y P O O O O Y P O O O O Y P O O O O Y P O O O O Y P O O O O Y P O O O O Y P O O O O Y P O O O O Y P O O O O Y P O O O Si Si O O O O O O Si Si O O Si Si O O O O O O Si Si O O Si Si O O O O O O Si Si O O Si Si O O O O O O Si Si O O Si Si O O O O O O Si Si O O Si Si O O O O O O Si Si O O Si Si O O O O O O Si Si O O Si Si O O O O O O Si Si O O Si Si O O O O O O Si Si O O Si Si O O O O O O Si Si O", "substrate_atoms": 144, "positions_from_the_learned_potential_A": [[-6.92, 1.25, 7.19], [-4.49, -1.26, 7.18], [-0.32, -5.12, 8.19], [-4.44, -2.56, 7.98], [-8.25, 2.28, 8.87], [-3.17, -2.28, 8.88], [-1.94, -4.77, 9.7], [-1.25, -0.34, 9.7], [-1.59, -2.56, 10.51], [-3.18, -5.12, 10.54], [-3.38, -3.85, 11.39], [-8.04, 3.85, 11.39], [-2.64, -1.26, 12.11], [-0.53, -3.86, 12.11], [-4.44, -2.56, 12.96], [-0.32, -5.12, 12.96], [-4.08, -0.36, 13.82], [-7.34, 0.36, 13.82], [-0.36, -2.19, 14.54], [-2.82, -2.92, 14.54], [-3.18, -5.12, 15.39], [-1.59, -2.56, 15.39], [-1.81, -1.3, 16.24], [-1.37, -3.82, 16.24], [-6.76, 1.3, 16.96], [-4.66, -1.3, 16.96], [-0.32, -5.12, 17.82], [-4.44, -2.56, 17.82], [-8.2, 2.19, 18.67], [-3.22, -2.19, 18.67], [-1.95, -4.75, 19.39], [-1.23, -0.36, 19.39], [-1.59, -2.56, 20.24], [-3.18, -5.12, 20.24], [-3.4, -3.87, 21.11], [-8.03, 3.87, 21.11], [-2.73, -1.24, 21.78], [-0.44, -3.88, 21.81], [-4.54, -2.5, 22.74], [-8.45, -0.01, 22.67], [-4.18, -0.31, 23.5], [-7.22, 0.32, 23.52], [-0.32, -2.27, 24.23], [-2.8, -2.89, 24.1], [-3.05, -5.03, 24.89], [-1.62, -2.56, 25.08], [-1.77, -1.26, 25.83], [-1.56, -3.82, 25.92], [-1.85, -8.98, 7.19], [-7.03, 3.86, 7.18], [-2.86, -0.0, 8.19], [-6.98, 2.56, 7.98], [-3.19, -7.95, 8.87], [-5.71, 2.84, 8.88], [-4.47, 0.35, 9.7], [-4.42, -5.46, 9.7], [-4.76, -7.67, 10.51], [-5.71, 0.0, 10.54], [-5.92, 1.26, 11.39], [-2.97, -6.38, 11.39], [-5.82, -6.38, 12.11], [-3.07, 1.26, 12.11], [-6.98, 2.56, 12.96], [-2.85, 0.0, 12.96], [-7.26, -5.48, 13.82], [-1.63, 0.36, 13.82], [-3.54, -7.31, 14.54], [-5.35, 2.19, 14.54], [-5.71, 0.0, 15.39], [-4.76, -7.67, 15.39], [-4.98, -6.41, 16.24], [-3.9, 1.3, 16.24], [-1.69, -8.94, 16.96], [-7.2, 3.82, 16.96], [-2.85, 0.0, 17.82], [-6.98, 2.56, 17.82], [-3.14, -8.04, 18.67], [-5.75, 2.92, 18.67], [-4.48, 0.36, 19.39], [-4.4, -5.48, 19.39], [-4.12, 2.56, 20.24], [-5.71, 0.0, 20.24], [-5.91, 1.26, 21.09], [-2.95, -6.39, 21.08], [-5.82, -6.39, 21.86], [-3.11, 1.3, 21.81], [-6.9, 2.51, 22.75], [-2.95, 0.01, 22.65], [-7.28, -5.46, 23.56], [-1.68, 0.36, 23.46], [-3.42, -7.23, 24.23], [-5.25, 2.45, 24.49], [-5.71, 0.03, 25.5], [-4.53, -7.73, 25.18], [-4.39, -6.46, 26.25], [-3.64, 1.25, 25.93], [-4.38, -3.87, 7.19], [-1.96, -6.38, 7.18], [-6.03, -5.12, 8.19], [-1.91, -7.68, 7.98], [-5.72, -2.84, 8.87], [-0.64, -7.4, 8.88], [-7.65, -4.77, 9.7], [-6.96, -0.34, 9.7], [-7.3, -2.56, 10.51], [-0.64, -10.23, 10.54], [-0.85, -8.97, 11.39], [-5.5, -1.26, 11.39], [-8.35, -1.26, 12.11], [-6.24, -3.86, 12.11], [-1.91, -7.67, 12.96], [-6.03, -5.12, 12.96], [-1.55, -5.48, 13.82], [-4.8, -4.75, 13.82], [-6.07, -2.19, 14.54], [-8.53, -2.92, 14.54], [-0.64, -10.23, 15.39], [-7.3, -2.56, 15.39], [-7.52, -1.3, 16.24], [-7.08, -3.82, 16.24], [-4.22, -3.82, 16.96], [-2.13, -6.41, 16.96], [-6.03, -5.12, 17.82], [-1.91, -7.67, 17.82], [-5.67, -2.92, 18.67], [-0.68, -7.31, 18.67], [-7.66, -4.75, 19.39], [-6.94, -0.36, 19.39], [-7.3, -2.56, 20.24], [-0.64, -10.23, 20.24], [-0.86, -8.96, 21.08], [-5.5, -1.27, 21.08], [-8.28, -1.3, 21.83], [-6.26, -3.87, 21.83], [-1.9, -7.68, 22.61], [-6.05, -5.12, 22.7], [-1.46, -5.49, 23.49], [-4.82, -4.76, 23.56], [-6.21, -2.49, 24.37], [-8.7, -2.99, 24.32], [-0.16, -0.09, 24.97], [-7.49, -2.52, 25.17], [-7.67, -1.27, 25.95], [-7.56, -3.8, 26.24], [-5.81, -0.48, 46.58], [-7.06, -5.4, 44.56], [-6.5, -0.41, 45.21], [-3.77, 2.02, 45.04], [-8.13, -0.62, 45.08], [-6.28, 1.09, 44.43], [-2.35, -6.52, 44.56], [-6.18, -6.61, 44.13], [-5.89, -1.46, 44.06], [-5.1, 2.03, 44.06], [-5.21, -2.9, 44.09], [-4.44, 1.82, 42.6], [-0.7, -5.93, 42.59], [-1.15, -5.67, 41.05], [-4.96, 2.0, 41.05], [-2.75, -5.9, 41.01], [-6.56, 1.78, 41.01], [-5.22, -6.74, 40.56], [-4.9, -1.62, 40.56], [-0.44, -6.77, 40.1], [-4.24, 0.91, 40.1], [-4.05, -5.74, 40.06], [-3.73, -0.62, 40.06], [-3.62, -6.08, 38.54], [-7.42, 1.59, 38.54], [-7.92, 1.82, 37.03], [-4.12, -5.86, 37.03], [-5.4, -0.96, 36.99], [-5.72, -6.08, 36.99], [-7.87, -1.81, 36.53], [-3.42, 0.75, 36.53], [-7.21, 0.73, 36.08], [-3.41, -6.95, 36.08], [-6.7, -0.81, 36.04], [-2.89, -8.48, 36.04], [-6.27, -1.15, 34.52], [-6.59, -6.27, 34.52], [-7.09, -6.04, 33.0], [-6.77, -0.92, 33.0], [-3.93, 1.41, 32.96], [-8.37, -1.15, 32.96], [-6.39, 0.57, 32.51], [-2.59, -7.11, 32.51], [-5.74, 3.09, 32.05], [-6.07, -2.04, 32.04], [-5.21, 1.56, 32.03], [-5.54, -3.56, 32.03], [-4.65, 1.14, 30.59], [-1.17, -6.44, 30.44], [-1.0, -6.42, 28.84], [-5.18, 1.43, 29.1], [-2.38, -6.87, 28.04], [-6.76, 1.72, 29.19], [-4.97, -7.52, 28.58], [-4.66, -2.43, 28.77], [-4.03, -4.97, 28.32], [-4.97, 0.13, 28.18], [-3.95, -6.52, 27.89], [-4.08, -1.21, 27.87], [-6.98, 1.37, 26.62], [-1.69, -3.03, 46.58], [-2.94, -7.96, 44.56], [-2.37, -2.97, 45.21], [-7.89, 4.58, 45.04], [-4.01, -3.18, 45.08], [-2.16, -1.47, 44.43], [-6.47, -3.97, 44.56], [-2.06, -9.16, 44.13], [-1.77, -4.02, 44.06], [-0.98, -0.52, 44.06], [-1.09, -5.46, 44.09], [-0.32, -0.73, 42.6], [-4.82, -3.37, 42.59], [-5.28, -3.12, 41.05], [-0.83, -0.56, 41.05], [-6.88, -3.34, 41.01], [-2.43, -0.78, 41.01], [-1.1, -9.3, 40.56], [-0.78, -4.18, 40.56], [-4.56, -4.21, 40.1], [-0.12, -1.65, 40.1], [-8.17, -3.18, 40.06], [-7.85, 1.94, 40.06], [-7.74, -3.53, 38.54], [-3.3, -0.97, 38.54], [-3.8, -0.74, 37.03], [-8.24, -3.3, 37.03], [-1.28, -3.52, 36.99], [-1.6, -8.64, 36.99], [-3.74, -4.36, 36.53], [-7.55, 3.31, 36.53], [-3.09, -1.83, 36.08], [-7.53, -4.39, 36.08], [-2.57, -3.36, 36.04], [-7.02, -5.92, 36.04], [-2.15, -3.71, 34.52], [-2.47, -8.83, 34.52], [-2.97, -8.6, 33.0], [-2.65, -3.48, 33.0], [-8.05, 3.97, 32.96], [-4.25, -3.7, 32.96], [-2.27, -1.99, 32.51], [-6.71, -4.55, 32.51], [-1.61, 0.55, 32.06], [-1.93, -4.57, 32.06], [-1.1, -0.98, 31.97], [-1.43, -6.1, 31.99], [-0.75, -1.15, 30.38], [-5.03, -4.13, 30.62], [-5.06, -3.95, 29.04], [-1.05, -1.09, 28.77], [-6.51, -4.46, 28.52], [-2.61, -0.84, 28.48], [-0.82, -10.12, 28.0], [-0.44, -5.02, 28.35], [-8.2, -2.5, 28.51], [-0.59, -2.44, 28.09], [-7.86, -3.92, 27.9], [-7.82, 1.43, 27.96], [-4.43, -1.52, 26.36]], "relaxed_positions_A": [[-6.92, 1.25, 7.19], [-4.49, -1.26, 7.18], [-0.32, -5.12, 8.19], [-4.44, -2.56, 7.98], [-8.25, 2.28, 8.87], [-3.17, -2.28, 8.88], [-1.94, -4.77, 9.7], [-1.25, -0.34, 9.7], [-1.59, -2.56, 10.51], [-3.18, -5.12, 10.54], [-3.38, -3.85, 11.39], [-8.04, 3.85, 11.39], [-2.64, -1.26, 12.11], [-0.53, -3.86, 12.11], [-4.44, -2.56, 12.96], [-0.32, -5.12, 12.96], [-4.08, -0.36, 13.82], [-7.34, 0.36, 13.82], [-0.36, -2.19, 14.54], [-2.82, -2.92, 14.54], [-3.18, -5.12, 15.39], [-1.59, -2.56, 15.39], [-1.81, -1.3, 16.24], [-1.37, -3.82, 16.24], [-6.76, 1.3, 16.96], [-4.66, -1.3, 16.96], [-0.32, -5.12, 17.82], [-4.44, -2.56, 17.82], [-8.2, 2.19, 18.67], [-3.22, -2.19, 18.67], [-1.95, -4.75, 19.39], [-1.23, -0.36, 19.39], [-1.59, -2.56, 20.24], [-3.18, -5.12, 20.24], [-3.39, -3.86, 21.11], [-8.03, 3.86, 21.12], [-2.72, -1.24, 21.78], [-0.45, -3.88, 21.81], [-4.53, -2.5, 22.73], [-8.45, -0.01, 22.67], [-4.18, -0.31, 23.5], [-7.22, 0.32, 23.52], [-0.32, -2.27, 24.23], [-2.8, -2.89, 24.11], [-3.05, -5.03, 24.89], [-1.61, -2.56, 25.07], [-1.76, -1.26, 25.84], [-1.56, -3.82, 25.92], [-1.85, -8.98, 7.19], [-7.03, 3.86, 7.18], [-2.86, -0.0, 8.19], [-6.98, 2.56, 7.98], [-3.19, -7.95, 8.87], [-5.71, 2.84, 8.88], [-4.47, 0.35, 9.7], [-4.42, -5.46, 9.7], [-4.76, -7.67, 10.51], [-5.71, 0.0, 10.54], [-5.92, 1.26, 11.39], [-2.97, -6.38, 11.39], [-5.82, -6.38, 12.11], [-3.07, 1.26, 12.11], [-6.98, 2.56, 12.96], [-2.85, 0.0, 12.96], [-7.26, -5.48, 13.82], [-1.63, 0.36, 13.82], [-3.54, -7.31, 14.54], [-5.35, 2.19, 14.54], [-5.71, 0.0, 15.39], [-4.76, -7.67, 15.39], [-4.98, -6.41, 16.24], [-3.9, 1.3, 16.24], [-1.69, -8.94, 16.96], [-7.2, 3.82, 16.96], [-2.85, 0.0, 17.82], [-6.98, 2.56, 17.82], [-3.14, -8.04, 18.67], [-5.75, 2.92, 18.67], [-4.48, 0.36, 19.39], [-4.4, -5.48, 19.39], [-4.12, 2.56, 20.24], [-5.71, 0.0, 20.24], [-5.92, 1.27, 21.09], [-2.95, -6.39, 21.08], [-5.81, -6.39, 21.87], [-3.11, 1.3, 21.81], [-6.9, 2.51, 22.74], [-2.95, 0.01, 22.65], [-7.28, -5.47, 23.57], [-1.68, 0.37, 23.46], [-3.41, -7.23, 24.24], [-5.24, 2.44, 24.49], [-5.72, 0.03, 25.48], [-4.53, -7.73, 25.18], [-4.41, -6.47, 26.26], [-3.62, 1.25, 25.94], [-4.38, -3.87, 7.19], [-1.96, -6.38, 7.18], [-6.03, -5.12, 8.19], [-1.91, -7.68, 7.98], [-5.72, -2.84, 8.87], [-0.64, -7.4, 8.88], [-7.65, -4.77, 9.7], [-6.96, -0.34, 9.7], [-7.3, -2.56, 10.51], [-0.64, -10.23, 10.54], [-0.85, -8.97, 11.39], [-5.5, -1.26, 11.39], [-8.35, -1.26, 12.11], [-6.24, -3.86, 12.11], [-1.91, -7.67, 12.96], [-6.03, -5.12, 12.96], [-1.55, -5.48, 13.82], [-4.8, -4.75, 13.82], [-6.07, -2.19, 14.54], [-8.53, -2.92, 14.54], [-0.64, -10.23, 15.39], [-7.3, -2.56, 15.39], [-7.52, -1.3, 16.24], [-7.08, -3.82, 16.24], [-4.22, -3.82, 16.96], [-2.13, -6.41, 16.96], [-6.03, -5.12, 17.82], [-1.91, -7.67, 17.82], [-5.67, -2.92, 18.67], [-0.68, -7.31, 18.67], [-7.66, -4.75, 19.39], [-6.94, -0.36, 19.39], [-7.3, -2.56, 20.24], [-0.64, -10.23, 20.24], [-0.86, -8.96, 21.08], [-5.5, -1.27, 21.09], [-8.28, -1.3, 21.83], [-6.26, -3.87, 21.84], [-1.9, -7.68, 22.61], [-6.05, -5.12, 22.7], [-1.46, -5.5, 23.49], [-4.82, -4.76, 23.57], [-6.21, -2.48, 24.37], [-8.7, -2.99, 24.33], [-0.17, -0.09, 24.97], [-7.49, -2.52, 25.17], [-7.67, -1.27, 25.96], [-7.55, -3.81, 26.23], [-5.81, -0.48, 46.58], [-7.06, -5.4, 44.55], [-6.49, -0.41, 45.21], [-3.76, 2.02, 45.04], [-8.13, -0.62, 45.08], [-6.28, 1.09, 44.43], [-2.34, -6.52, 44.56], [-6.17, -6.61, 44.12], [-5.89, -1.46, 44.06], [-5.1, 2.03, 44.05], [-5.21, -2.9, 44.08], [-4.43, 1.82, 42.59], [-0.7, -5.93, 42.58], [-1.15, -5.67, 41.05], [-4.95, 2.0, 41.05], [-2.75, -5.9, 41.01], [-6.55, 1.78, 41.01], [-5.21, -6.74, 40.55], [-4.89, -1.62, 40.55], [-0.44, -6.77, 40.1], [-4.24, 0.91, 40.1], [-4.04, -5.74, 40.06], [-3.72, -0.62, 40.06], [-3.62, -6.08, 38.54], [-7.42, 1.59, 38.54], [-7.92, 1.82, 37.02], [-4.12, -5.86, 37.02], [-5.4, -0.96, 36.98], [-5.72, -6.08, 36.98], [-7.86, -1.81, 36.53], [-3.42, 0.75, 36.53], [-7.21, 0.73, 36.07], [-3.4, -6.95, 36.07], [-6.69, -0.81, 36.03], [-2.89, -8.48, 36.03], [-6.26, -1.15, 34.52], [-6.58, -6.27, 34.52], [-7.09, -6.04, 33.0], [-6.77, -0.92, 33.0], [-3.92, 1.41, 32.96], [-8.37, -1.15, 32.96], [-6.39, 0.57, 32.5], [-2.59, -7.11, 32.5], [-5.74, 3.09, 32.04], [-6.07, -2.03, 32.03], [-5.21, 1.57, 32.03], [-5.53, -3.56, 32.03], [-4.66, 1.14, 30.58], [-1.17, -6.45, 30.44], [-1.0, -6.43, 28.83], [-5.18, 1.43, 29.1], [-2.38, -6.87, 28.04], [-6.76, 1.72, 29.19], [-4.97, -7.5, 28.59], [-4.66, -2.43, 28.76], [-4.02, -4.97, 28.31], [-4.97, 0.14, 28.18], [-3.95, -6.52, 27.89], [-4.08, -1.2, 27.86], [-6.98, 1.38, 26.62], [-1.69, -3.03, 46.58], [-2.93, -7.96, 44.55], [-2.37, -2.97, 45.21], [-7.89, 4.58, 45.04], [-4.01, -3.18, 45.08], [-2.16, -1.47, 44.43], [-6.47, -3.97, 44.56], [-2.05, -9.17, 44.12], [-1.76, -4.02, 44.06], [-0.98, -0.53, 44.05], [-1.09, -5.46, 44.08], [-0.31, -0.73, 42.59], [-4.82, -3.37, 42.58], [-5.27, -3.12, 41.05], [-0.83, -0.56, 41.05], [-6.87, -3.34, 41.01], [-2.43, -0.78, 41.01], [-1.09, -9.3, 40.55], [-0.77, -4.18, 40.55], [-4.56, -4.21, 40.1], [-0.12, -1.65, 40.1], [-8.17, -3.18, 40.06], [-7.85, 1.94, 40.06], [-7.74, -3.53, 38.54], [-3.3, -0.97, 38.54], [-3.8, -0.74, 37.02], [-8.24, -3.3, 37.02], [-1.28, -3.52, 36.98], [-1.6, -8.64, 36.98], [-3.74, -4.36, 36.53], [-7.54, 3.31, 36.53], [-3.08, -1.83, 36.07], [-7.53, -4.39, 36.07], [-2.57, -3.36, 36.03], [-7.01, -5.92, 36.03], [-2.14, -3.71, 34.52], [-2.46, -8.83, 34.52], [-2.97, -8.6, 33.0], [-2.64, -3.48, 33.0], [-8.05, 3.97, 32.96], [-4.24, -3.7, 32.96], [-2.27, -1.99, 32.5], [-6.71, -4.55, 32.5], [-1.61, 0.55, 32.06], [-1.93, -4.57, 32.05], [-1.1, -0.98, 31.96], [-1.43, -6.1, 31.99], [-0.75, -1.15, 30.38], [-5.03, -4.13, 30.61], [-5.05, -3.94, 29.03], [-1.05, -1.1, 28.77], [-6.5, -4.46, 28.52], [-2.61, -0.83, 28.48], [-0.8, -10.14, 27.99], [-0.43, -5.03, 28.35], [-8.21, -2.52, 28.5], [-0.62, -2.47, 28.1], [-7.86, -3.93, 27.89], [-7.82, 1.42, 27.96], [-4.43, -1.51, 26.35]], "largest_force_eV_per_A": 0.043}, "notes_on_the_results": {"warnings": ["Alone, the slab of SiO₂ has states deep in its gap, as a face that isn't fully reconstructed does. Its bare levels, the dipole and the work may therefore be far from a real surface's, and so may the line-up where the crystals hardly bond.", "The joined cell has rearranged, moving an atom of O in SiO₂ by 1.2 Å, and another search could end elsewhere.", "Alone, the slab of SiO₂ has rearranged, moving an atom of Si by 2.1 Å. Its bare levels are that slab's, and the work is measured against it.", "The joined cell is the search's own, and wasn't started again from the lower bare film, so it may not be the lowest. A lower one would have a higher work, and could have another line-up and dipole.", "The comparison with measurements had each search's own bare slabs and joined cell, so it doesn't test a work that is found this way."]}, "run_times": ["structure search with the learned potential PET-MAD and D3 (264 atoms): 973 s on 16 vCPUs (Intel Xeon).", "r²SCAN+rVV10 potentials and edges of a bulk crystal in our DFT code, 2 runs (6 to 12 atoms): 6 to 15 s each on 16 vCPUs (AMD EPYC, Intel Xeon).", "HSE06 band edges of a bulk crystal in our DFT code, 2 runs (6 to 12 atoms): 8 to 9 s each on 16 vCPUs (AMD EPYC).", "r²SCAN+rVV10 relaxation of a slab in our DFT code, 5 runs (120 to 264 atoms): 132 to 784 s each on 16 vCPUs (Intel Xeon).", "r²SCAN+rVV10 single point of a slab in our DFT code, 2 runs (264 atoms): 395 to 465 s each on 60 vCPUs (Intel Xeon).", "r²SCAN+rVV10 single point of a slab in our DFT code, 3 runs (120 to 144 atoms): 126 to 309 s each on 16 vCPUs (Intel Xeon).", "r²SCAN+rVV10 relaxation of the film that starts from the table's slab in our DFT code (120 atoms): 144 s on 16 vCPUs (Intel Xeon).", "r²SCAN+rVV10 single point of the film that starts from the table's slab in our DFT code (120 atoms): 254 s on 16 vCPUs (Intel Xeon).", "HSE06 band edges of YPO₄, at listed points and over the zone, in our DFT code (12 atoms): 17 s on 16 vCPUs (AMD EPYC).", "HSE06 band edges of SiO₂, at listed points and over the zone, in our DFT code (6 atoms): 9 s on 16 vCPUs (AMD EPYC)."]}